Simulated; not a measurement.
{"property": "binding of a point defect to a dislocation", "host": "W", "host_structure": "bcc", "dislocation": "1/2⟨111⟩ edge dislocation", "burgers_vector": "1/2⟨111⟩, 2.73 Å long", "line": "⟨112⟩", "glide_plane": "{110}", "defect": "interstitial H", "series": ["Interstitials at the 1/2⟨111⟩ edge dislocation in W, by defect", "Interstitial H at the dislocations of W, by dislocation", "Interstitial H at the 1/2⟨111⟩ edge dislocation in bcc elements, by host"], "definition": "The defect's energy in the perfect crystal less that at its best place found at the core, each over the same cell without it, so that a positive value means attraction. The defect is defined by the atoms added and removed, and may take any shape.", "cell": "A periodic cell of 609 atoms, 7.7 Å long along the line, has two straight dislocations of opposite sign. Each lies 24 Å from the nearest other, and the cell was strained to cancel its mean normal stresses across the line, which leaves shear stresses of up to 0.2 GPa. One dislocation takes the defect.", "method": "Plane-wave PAW DFT in our DFT code, at 0 K, with no vibrations or spin–orbit coupling. Every run has a cutoff of 330 eV (the middle of its fade, and below the program's default for many elements), with our DFT code's larger frozen core for W, and Gaussian smearing of 0.25 eV. PBEsol relaxed the structures, at its own lattice. The values in r²SCAN and RPBE are single points on those, scaled to each one's own volume. Each supercell's energy follows our DFT code's search for lower electronic states, magnetic ones included. The reference is a perfect supercell of 216 atoms with the same length along the line. Forces are under 0.02 eV/Å, with the atoms over 11 Å across the line from the defect held, on a 1×1×2 k-mesh that is shifted by a quarter step. Half-shifted meshes of 2×2×8 and 3×3×8 in the two cells, run from the same moments with no new search, change PBEsol's binding by +0.00 eV, which is added to each method's value. They also decide between places within 0.08 eV.", "search": "At the core the learned potential PET-MAD made 88 relaxations, from unlike hollows and other places and from random leaps. DFT relaxed 4 structures: the lowest of those. The perfect crystal was searched likewise, with 1 in DFT.", "known_errors": "This kind of calculation narrowly missed its check against measurements. r²SCAN gave 9 of 13 bindings within a factor of 1.5 (median error 18%), while H in Al, N in Fe, O in Ta and Ag in Al were 36 to 70% too weak. Differences between like cases had 13 of 16 signs right, but a median error of 53%, where 50% was allowed. That covers only the hosts Al, Fe, Ni, Cu, Ag, Ta and W. In a test with embedded-atom potentials, this cell bound a vacancy 6% more strongly in W and 2% more strongly in Fe than a cell over twice as wide. In 5 DFT repeats, a line at least half as long again changed the binding by 0.015 eV (3%) on average. In 11 random cases, a search twice as wide and from another seed changed none by over 0.03 eV (3%). On nine bindings in Al, Cu, Mo and W, eight of them in smaller cells, r²SCAN in VASP differed by 0.012 eV (2%) on average, and by at most 0.035 eV (9%). On 27 in Al, Nb and Ta it differed by 0.029 eV (4%) on average, and most for Fe, whose moments differed too: by 0.12 eV (14%) in Ta, and by 0.23 eV in Nb, where our DFT code found no binding. In 58 tests of r²SCAN, PBEsol and RPBE on small cells, these settings gave forces within 0.5% of those at 600 eV with the default cores.", "binding_energy_eV": {"PBEsol": 0.89, "r²SCAN": 0.88, "RPBE": 0.83}, "agreement": "All find attraction. They span 0.06 eV, or 7% of their mean size.", "by_place": {"about": "PBEsol's binding at each unlike place that it relaxed, on the relaxations' mesh, plus the finer meshes' change of the best place's binding. So the other rows can be 0.1 eV off.", "columns": ["x from the core's middle (Å)", "y", "the clean site's volume (% over the crystal's)", "nearest atoms", "binding (eV)"], "rows": [[-0.2, 2.0, 9.6, "4 W at 1.92–2.08 Å", 0.89], [0.7, 1.0, 5.9, "5 W at 1.95–2.32 Å", 0.88], [0.9, 1.2, 7.4, "4 W at 1.94–2.16 Å", 0.84], [0.2, 0.9, 5.7, "4 W at 1.96–2.04 Å", 0.82]]}, "structures_in_PBEsol": {"about": "Of the main states. Atoms are given in Å from the guest, with z along the line, and at the core y normal to {110}. The crystal's nearest neighbours are 2.73 Å apart. An interstitial's clean site is the six nearest atoms of the clean cell. A Löwdin charge depends on its basis, and suits only a comparison of the two places.", "clean_core": {"atoms_unlike_the_crystal's_by_common_neighbour_analysis_in_7.73_ang_of_line": {"other": 12}}, "at_the_core": {"ang_from_the_core's_middle": 2.0, "side": "away from the extra half-plane (stretched)", "clean_site's_Voronoi_volume_percent_over_the_crystal's": 9.6, "nearest_atoms": "4 W at 1.92–2.08 Å", "host_atoms_that_moved_over_0.3_bonds": 0, "Lowdin_charge_e": -0.14, "moment_added_to_the_cell_muB": 0.0, "atoms": ["H 0.00 0.00 0.00", "W -0.79 -0.28 1.73", "W 0.51 1.84 0.41", "W -1.81 -0.25 -0.93", "W 1.87 -0.27 -0.88", "W -0.78 -2.65 0.37", "W -0.48 1.86 -2.18", "W 1.70 -2.61 0.46", "W -2.51 1.96 0.41", "W 2.78 -0.23 1.74", "W 0.85 -2.63 -2.14", "W 0.63 -0.26 -3.45", "W -1.63 -2.59 -2.23", "W 1.50 1.87 2.96", "W 2.52 1.93 -2.18", "W -1.50 1.90 3.00", "W 0.04 -2.64 2.97", "W 3.50 1.98 0.41", "W -3.72 -0.14 1.67"]}, "in_the_perfect_crystal": {"nearest_atoms": "4 W at 1.83 Å", "host_atoms_that_moved_over_0.3_bonds": 0, "Lowdin_charge_e": -0.12, "moment_added_to_the_cell_muB": 0.0, "atoms": ["H 0.00 0.00 0.00", "W -1.42 1.16 0.00", "W -0.47 -1.16 -1.33", "W 1.42 1.16 0.00", "W 0.47 -1.16 1.34", "W 0.46 1.12 -2.58", "W 2.29 -1.12 -1.28", "W -0.45 1.12 2.59", "W -2.29 -1.12 1.29", "W -2.28 1.11 -2.58", "W -0.45 3.35 -1.29", "W -3.19 -1.12 -1.29", "W 0.45 3.35 1.29", "W 3.20 -1.12 1.29", "W 2.28 1.11 2.59", "W -1.37 -3.35 0.00", "W 1.37 -3.35 0.00"]}}, "run_times": ["PBEsol relaxation of the host alone in the dipole's cell, with a search for lower electronic states, in our DFT code (609 atoms): 160 s on one H200.", "a search of a defect's sites and shapes, with the learned potential PET-MAD, 2 runs (216 to 609 atoms): 145 to 308 s each on 16 vCPUs (AMD EPYC).", "PBEsol relaxation of the defect in the dipole's cell, with a search for lower electronic states, in our DFT code, 3 runs (610 atoms): 132 to 161 s each on one H100.", "PBEsol relaxation of the defect in the dipole's cell, with a search for lower electronic states, in our DFT code (610 atoms): 144 s on one H200.", "PBEsol single point of the host alone in the dipole's cell, on a finer mesh, in our DFT code (609 atoms): 91 s on one H200.", "PBEsol single point of the defect in the dipole's cell, on a finer mesh, in our DFT code, 3 runs (610 atoms): 79 to 97 s each on one H100.", "r²SCAN single point of the defect in the dipole's cell, with a search for lower electronic states, in our DFT code (610 atoms): 205 s on one H200.", "r²SCAN single point of the host alone in the dipole's cell, with a search for lower electronic states, in our DFT code (609 atoms): 192 s on one H200.", "RPBE single point of the defect in the dipole's cell, with a search for lower electronic states, in our DFT code (610 atoms): 114 s on one H200.", "RPBE single point of the host alone in the dipole's cell, with a search for lower electronic states, in our DFT code (609 atoms): 109 s on one H200.", "PBEsol relaxation of the host alone in the perfect supercell, with a search for lower electronic states, in our DFT code (216 atoms): 879 s on 8 vCPUs (AMD EPYC).", "PBEsol relaxation of the defect in the perfect supercell, with a search for lower electronic states, in our DFT code (217 atoms): 827 s on 8 vCPUs (AMD EPYC).", "PBEsol single point of the host alone in the perfect supercell, on a finer mesh, in our DFT code (216 atoms): 26 s on one H200.", "PBEsol single point of the defect in the perfect supercell, on a finer mesh, in our DFT code (217 atoms): 26 s on one H200.", "r²SCAN single point of the defect in the perfect supercell, with a search for lower electronic states, in our DFT code (217 atoms): 1,502 s on 8 vCPUs (AMD EPYC).", "r²SCAN single point of the host alone in the perfect supercell, with a search for lower electronic states, in our DFT code (216 atoms): 1,447 s on 8 vCPUs (AMD EPYC).", "RPBE single point of the defect in the perfect supercell, with a search for lower electronic states, in our DFT code (217 atoms): 957 s on 8 vCPUs (AMD EPYC).", "RPBE single point of the host alone in the perfect supercell, with a search for lower electronic states, in our DFT code (216 atoms): 934 s on 8 vCPUs (AMD EPYC)."]}